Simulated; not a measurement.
{"formula": "Li3Ra2TaN4", "space_group": "C2/c", "property": "orbital make-up of the electronic states", "method": {"name": "r²SCAN, with Löwdin's projections of the states", "program": "our DFT code", "known_error": "In our tests on 61 crystals, our DFT code and VASP agreed within 0.05 eV on a centre and 1 point on a share nine times in ten, but another choice of orbitals often changes a share by 10 to 60% of itself, and typically moves a centre by 0.1 eV, or by 0.3 for an early metal's d and 0.7 for a metal's p."}, "notes": ["Our DFT code projects the states on free atoms' orbitals, made orthogonal by Löwdin's method, and our own script averages over energy, so counts and shares are approximate.", "A shell's centre is the mean energy of the middle 80% of its filled states, over all its element's atoms, and its marks are the means around their 10% and 90% points. Its count includes its share of the bonds, so a formally empty shell has one too.", "What a shell has below the lowest energy that is counted, as in the 2s bands of N, O and F, is left out, so its count can be short.", "Energies are from the valence-band top, and states are counted down to −12 eV. A shell may have gaps between its marks, so its centre is a mean and needn't be a level. Weight in a distant band can pull a mark far out, and the centre too.", "The shares of the highest filled and the lowest empty state are means over any states that are degenerate with them. Those within 0.3 eV can differ, since a flatter band nearby can outweigh that state.", "The rest of the states lies in shells that aren't named, such as most elements' outer s, or in no orbital, as between the atoms. At the lowest empty state it is so large that the named shells are a poor description. Most metals' empty p shells aren't projected on, so their neighbours' counts and shares take in part of that weight.", "The empty d shell of Ra is projected on for the shares, and not for the counts.", "The d shell of Ra is wide enough to take in part of the neighbours' states, so its weight in the filled states can be too high.", "These states are calculated without spin–orbit coupling, which would split Ta 5d.", "The remaining notes are on the crystal's structure and ground state.", "Nearly all the compounds of Ra from which the hull is built are copies of like elements' compounds, so a missing competing phase is likelier than usual.", "The gap in r²SCAN is typically 20 to 30% too narrow, by our tests."], "structure": {"cell": {"a": 11.425, "b": 5.733, "c": 11.22, "beta": 117.93}, "sites": [["Li", "4e", 0, 0.0927, 0.25], ["Li", "8f", 0.1804, 0.2217, 0.5467], ["Ra", "8f", 0.1519, 0.2708, 0.1105], ["Ta", "4e", 0, 0.6171, 0.25], ["N", "8f", 0.0745, 0.1812, 0.6614], ["N", "8f", 0.1362, 0.4119, 0.3814]], "relaxed_in": "r²SCAN", "starting_structure": "a guess, made by putting other elements into another crystal's structure, with its cell estimated from like compounds, by learned potentials and a fit to DFT's volumes"}, "values": {"filled_shells": {"Ta 5d": {"electrons_per_atom": 3.1, "centre_eV": -2.33, "lower_mark_eV": -5.0, "upper_mark_eV": -1.7}, "N 2p": {"electrons_per_atom": 4.6, "centre_eV": -1.42, "lower_mark_eV": -2.7, "upper_mark_eV": -0.3}}, "shares_within_0.3_eV_of_the_valence_band_top_percent": {"N 2p": 88, "Ra 6d": 5, "Ta 5d": 1, "the rest": 6}, "shares_within_0.3_eV_of_the_conduction_band_bottom_percent": {"Ra 6d": 53, "Ta 5d": 12, "N 2p": 8, "the rest": 27}, "shares_of_the_highest_filled_state_percent": {"N 2p": 90, "Ra 6d": 3, "Ta 5d": 1, "the rest": 6}, "shares_of_the_lowest_empty_state_percent": {"Ra 6d": 11, "Ta 5d": 1, "N 2p": 1, "the rest": 87}}, "ground_state": {"method": "r²SCAN", "program": "our DFT code", "energy_above_hull_meV_per_atom": 11, "magnetic_order": "none"}, "run_times": {"this_property": ["Our DFT code, r²SCAN single point with density of states, 2 runs (20 atoms, 5×5×5 k-mesh, 11×11×11 k-mesh for the density of states): 2.3 to 2.5 min each on 16 vCPUs (Intel Xeon).", "Of these, the runs added for the analysis of the shells (methods run: r²SCAN) used 41 vCPU-minutes.", "Of these, the runs added for the analysis of the band edges (methods run: r²SCAN) used 37 vCPU-minutes.", "A calculation may also rest on runs that weren't added for it."]}}